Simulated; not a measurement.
{"material": "amorphous Si₆₅Mg₃₅ oxide", "family": "silicate, aluminate and oxynitride glasses", "design": {"Al": 0, "Mg": 35, "Sr": 0, "La": 0, "Y": 0, "Sc": 0, "Ta": 0, "Ti": 0, "nitrogen": 0}, "nominal_atomic_percent": {"Si": 24.53, "Mg": 13.21, "O": 62.26}, "method": "One small cell of this glass, which a learned potential quenched from the melt. r²SCAN in the DFT code relaxed the atoms without spin, in a cell whose volume the potential had set, and HSE06 was run on the result. A gap lies between a cell's highest filled and lowest empty levels at Γ, so tail and defect states count. The formation energy is from the elements' crystals and O₂ and N₂ molecules, with no correction. The quench is many orders of magnitude faster than any real melt's, and the glass has no hydrogen or pores, so a deposited film may be denser or lighter. This composition may crystallise or unmix when it is really melted.", "check_against_measurements": "None of these values has been checked against measurements.", "atoms_in_the_cell": {"Mg": 11, "O": 51, "Si": 20}, "shows_crystalline_order": false, "formation_energy_ev_per_atom": -2.895, "r2scan_gap_ev": 4.525, "hse06_gap_ev": 5.644, "relaxation": {"converged": true, "steps": 5, "energy_change_ev": -0.117, "largest_force_left_ev_per_angstrom": 0.031}, "structure_from_the_learned_potential": {"cubic_cell_side_angstrom": 10.362, "positions_angstrom": {"Mg": [[0.144, 8.113, 9.952], [8.482, 1.976, 2.998], [1.165, 7.644, 3.853], [6.757, 8.399, 5.354], [6.079, 0.115, 2.748], [1.925, 4.003, 7.064], [0.242, 6.367, 6.803], [3.031, 7.189, 10.216], [9.16, 3.663, 7.161], [4.597, 6.276, 2.89], [8.456, 0.826, 0.329]], "O": [[6.601, 1.945, 3.302], [2.225, 3.773, 9.111], [5.112, 4.109, 2.522], [5.73, 3.895, 10.219], [8.302, 1.902, 6.903], [8.576, 7.993, 0.851], [4.141, 7.272, 8.441], [8.22, 5.44, 0.397], [0.093, 8.667, 2.596], [4.74, 5.514, 6.548], [0.361, 8.04, 5.651], [7.991, 8.129, 3.454], [8.368, 5.486, 3.304], [6.684, 1.477, 9.467], [3.749, 8.025, 5.967], [2.226, 6.025, 6.95], [8.464, 2.658, 1.135], [0.641, 5.792, 3.957], [10.154, 10.15, 0.296], [6.055, 3.477, 7.582], [5.314, 9.579, 8.931], [0.537, 2.95, 6.187], [0.044, 0.096, 6.979], [4.093, 1.716, 3.319], [3.39, 3.146, 0.869], [5.407, 3.516, 4.997], [5.38, 0.187, 0.99], [9.758, 3.446, 3.821], [5.352, 9.299, 4.188], [1.698, 1.352, 10.02], [6.493, 7.276, 9.676], [6.066, 6.619, 4.329], [2.823, 10.012, 4.38], [4.029, 5.793, 0.954], [6.511, 6.687, 1.842], [0.162, 4.813, 8.093], [4.143, 1.598, 9.286], [9.893, 7.959, 8.052], [9.56, 1.152, 4.683], [2.1, 0.384, 1.954], [6.354, 7.946, 7.115], [3.534, 3.112, 6.765], [8.438, 9.508, 6.087], [0.053, 4.039, 0.224], [8.142, 3.566, 9.096], [8.179, 10.343, 2.168], [9.214, 5.191, 5.826], [1.617, 1.982, 3.925], [2.013, 8.921, 10.347], [1.295, 6.319, 9.969], [3.258, 7.603, 3.457]], "Si": [[8.805, 3.934, 0.229], [8.932, 8.881, 2.273], [6.557, 3.087, 9.046], [2.865, 2.427, 9.87], [2.67, 0.908, 3.356], [3.85, 8.725, 4.486], [1.411, 10.339, 0.517], [0.954, 4.831, 9.497], [5.293, 2.816, 3.57], [4.563, 4.27, 0.952], [0.311, 2.402, 4.721], [9.928, 8.896, 6.738], [4.879, 3.873, 6.491], [7.278, 6.648, 3.314], [5.305, 0.552, 9.822], [7.45, 6.832, 0.504], [9.634, 5.066, 4.27], [9.062, 0.717, 6.226], [5.66, 8.055, 8.493], [3.685, 6.691, 6.91]]}}, "structure_relaxed_by_dft": {"cubic_cell_side_angstrom": 10.362, "positions_angstrom": {"Mg": [[0.148, 8.135, 9.927], [8.467, 2.008, 3.025], [1.15, 7.67, 3.84], [6.734, 8.411, 5.363], [6.038, 0.123, 2.727], [1.904, 3.99, 7.042], [0.247, 6.388, 6.821], [3.023, 7.176, 10.216], [9.153, 3.679, 7.107], [4.618, 6.279, 2.901], [8.496, 0.86, 0.336]], "O": [[6.589, 1.934, 3.3], [2.235, 3.765, 9.115], [5.068, 4.101, 2.575], [5.739, 3.871, 10.283], [8.296, 1.917, 6.856], [8.596, 7.994, 0.862], [4.154, 7.276, 8.447], [8.237, 5.465, 0.372], [0.088, 8.728, 2.614], [4.737, 5.497, 6.57], [0.329, 8.033, 5.637], [8.001, 8.122, 3.477], [8.376, 5.479, 3.291], [6.699, 1.454, 9.519], [3.78, 8.009, 5.959], [2.227, 6.028, 6.953], [8.452, 2.689, 1.163], [0.653, 5.813, 3.85], [10.172, 10.179, 0.259], [5.98, 3.447, 7.65], [5.336, 9.593, 8.893], [0.512, 2.952, 6.168], [0.022, 0.102, 6.984], [4.099, 1.69, 3.36], [3.392, 3.123, 0.883], [5.462, 3.496, 5.039], [5.293, 0.152, 0.985], [9.771, 3.445, 3.803], [5.35, 9.311, 4.191], [1.737, 1.327, 9.993], [6.487, 7.32, 9.704], [6.075, 6.624, 4.331], [2.805, 9.985, 4.375], [4.042, 5.776, 0.965], [6.527, 6.695, 1.858], [0.164, 4.796, 8.081], [4.18, 1.63, 9.277], [9.886, 7.975, 8.045], [9.56, 1.148, 4.658], [2.119, 0.385, 1.948], [6.411, 7.904, 7.132], [3.504, 3.11, 6.698], [8.423, 9.525, 6.065], [0.04, 4.023, 0.205], [8.123, 3.549, 9.107], [8.152, 10.343, 2.15], [9.271, 5.215, 5.786], [1.619, 1.981, 3.925], [2.008, 8.908, 0.008], [1.299, 6.302, 9.952], [3.273, 7.605, 3.451]], "Si": [[8.794, 3.947, 0.224], [8.927, 8.891, 2.296], [6.535, 3.062, 9.089], [2.882, 2.422, 9.871], [2.668, 0.899, 3.372], [3.857, 8.724, 4.483], [1.423, 10.337, 0.516], [0.951, 4.812, 9.487], [5.284, 2.8, 3.614], [4.554, 4.246, 0.996], [0.308, 2.396, 4.71], [9.92, 8.906, 6.727], [4.86, 3.863, 6.51], [7.289, 6.644, 3.329], [5.294, 0.545, 9.827], [7.448, 6.856, 0.518], [9.676, 5.082, 4.225], [9.056, 0.719, 6.208], [5.669, 8.056, 8.481], [3.691, 6.684, 6.914]]}}, "run_times": ["a learned potential's quench at 7 K/ps in LAMMPS, 4 melts to a run, 4 runs (400 atoms): 3,318 to 5,783 s each on 4 vCPUs (AMD EPYC, Intel Xeon).", "a learned potential's quench of 6 small cells in LAMMPS (82 atoms): 299 s on 4 vCPUs (AMD EPYC).", "r²SCAN relaxation, 6 runs (80 to 82 atoms): 14 to 59 s each on 16 vCPUs (AMD EPYC, Intel Xeon).", "r²SCAN single point, 6 runs (80 to 82 atoms): 4 to 10 s each on 16 vCPUs (AMD EPYC).", "HSE06 single point, 6 runs (80 to 82 atoms): 12 to 22 s each on 16 vCPUs (AMD EPYC)."]}